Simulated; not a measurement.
{"formula": "CaMgP2O7", "space_group": "P-1", "property": "infrared spectrum", "method": {"name": "r²SCAN, from the harmonic vibrations at Γ and the Born charges", "program": "dft", "known_error": "In our tests of r²SCAN on 200 measured infrared and Raman lines of 41 crystals, half of the frequencies were within 1.6% and nine in ten within 7%, soft ones worst, but no intensity was compared with a measurement."}, "notes": ["By symmetry, the optical modes are 33Ag, seen in Raman spectra alone; and 30Au, seen in infrared spectra alone.", "Only a few kinds of bond are examined in naming a mode's motion, so it may also stretch others.", "The lines are at their harmonic, transverse frequencies. Stability away from Γ wasn't calculated. Intensities are areas, averaged over directions and for a mole of the formula as it's written. A relative one has the largest as 100, and is null where symmetry forbids the line. Only the main shares of the kinetic energy are given.", "The remaining notes are on the crystal's structure and ground state.", "The gap in r²SCAN is typically 20 to 30% too narrow, by our tests."], "values": {"infrared_active_lines": 30, "strongest_line_cm-1": 1148, "its_intensity_km_per_mol": 1220, "total_intensity_km_per_mol": 7298, "highest_polar_longitudinal_frequency_cm-1": 1246, "lines": [{"frequency_cm-1": 86, "symmetry": "Ag", "relative_intensity": null, "raman_active": true, "kinetic_energy": "Ca 77%, O 21%"}, {"frequency_cm-1": 111, "symmetry": "Ag", "relative_intensity": null, "raman_active": true, "kinetic_energy": "O 56%, Ca 24%"}, {"frequency_cm-1": 122, "symmetry": "Au", "relative_intensity": 13, "raman_active": false, "kinetic_energy": "Ca 66%, O 26%"}, {"frequency_cm-1": 125, "symmetry": "Ag", "relative_intensity": null, "raman_active": true, "kinetic_energy": "O 50%, P 26%, Ca 22%"}, {"frequency_cm-1": 131, "symmetry": "Au", "relative_intensity": 6, "raman_active": false, "kinetic_energy": "Ca 47%, O 36%"}, {"frequency_cm-1": 142, "symmetry": "Ag", "relative_intensity": null, "raman_active": true, "kinetic_energy": "O 84%"}, {"frequency_cm-1": 163, "symmetry": "Au", "relative_intensity": 1, "raman_active": false, "kinetic_energy": "O 93%", "motion": "bends P₂O₇ groups"}, {"frequency_cm-1": 169, "symmetry": "Ag", "relative_intensity": null, "raman_active": true, "kinetic_energy": "O 48%, P 32%", "motion": "shifts P₂O₇ groups"}, {"frequency_cm-1": 181, "symmetry": "Ag", "relative_intensity": null, "raman_active": true, "kinetic_energy": "O 57%, P 20%"}, {"frequency_cm-1": 188, "symmetry": "Au", "relative_intensity": 5, "raman_active": false, "kinetic_energy": "O 74%, P 16%", "motion": "turns P₂O₇ groups"}, {"frequency_cm-1": 191, "symmetry": "Ag", "relative_intensity": null, "raman_active": true, "kinetic_energy": "O 54%, P 29%", "motion": "shifts P₂O₇ groups"}, {"frequency_cm-1": 209, "symmetry": "Ag", "relative_intensity": null, "raman_active": true, "kinetic_energy": "O 55%, Ca 23%"}, {"frequency_cm-1": 216, "symmetry": "Au", "relative_intensity": 4, "raman_active": false, "kinetic_energy": "O 74%, Ca 16%"}, {"frequency_cm-1": 218, "symmetry": "Ag", "relative_intensity": null, "raman_active": true, "kinetic_energy": "O 73%"}, {"frequency_cm-1": 229, "symmetry": "Au", "relative_intensity": 2, "raman_active": false, "kinetic_energy": "O 48%, Ca 29%, Mg 16%"}, {"frequency_cm-1": 240, "symmetry": "Ag", "relative_intensity": null, "raman_active": true, "kinetic_energy": "O 64%, Mg 15%"}, {"frequency_cm-1": 250, "symmetry": "Au", "relative_intensity": 7, "raman_active": false, "kinetic_energy": "O 73%", "motion": "turns P₂O₇ groups"}, {"frequency_cm-1": 254, "symmetry": "Au", "relative_intensity": 4, "raman_active": false, "kinetic_energy": "O 73%", "motion": "bends P₂O₇ groups"}, {"frequency_cm-1": 264, "symmetry": "Ag", "relative_intensity": null, "raman_active": true, "kinetic_energy": "O 45%, Ca 37%"}, {"frequency_cm-1": 283, "symmetry": "Au", "relative_intensity": 15, "raman_active": false, "kinetic_energy": "Mg 56%, O 27%", "motion": "stretches Mg–O"}, {"frequency_cm-1": 290, "symmetry": "Ag", "relative_intensity": null, "raman_active": true, "kinetic_energy": "Mg 49%, O 39%", "motion": "stretches Mg–O"}, {"frequency_cm-1": 291, "symmetry": "Au", "relative_intensity": 21, "raman_active": false, "kinetic_energy": "O 34%, Mg 30%, Ca 25%"}, {"frequency_cm-1": 295, "symmetry": "Ag", "relative_intensity": null, "raman_active": true, "kinetic_energy": "Mg 64%, O 25%", "motion": "stretches Mg–O"}, {"frequency_cm-1": 299, "symmetry": "Au", "relative_intensity": 26, "raman_active": false, "kinetic_energy": "Mg 63%, O 31%", "motion": "stretches Mg–O"}, {"frequency_cm-1": 314, "symmetry": "Ag", "relative_intensity": null, "raman_active": true, "kinetic_energy": "O 43%, Mg 36%, Ca 16%", "motion": "stretches Mg–O"}, {"frequency_cm-1": 336, "symmetry": "Ag", "relative_intensity": null, "raman_active": true, "kinetic_energy": "Mg 42%, O 39%", "motion": "stretches Mg–O"}, {"frequency_cm-1": 337, "symmetry": "Au", "relative_intensity": 28, "raman_active": false, "kinetic_energy": "Mg 42%, O 40%", "motion": "stretches Mg–O"}, {"frequency_cm-1": 356, "symmetry": "Ag", "relative_intensity": null, "raman_active": true, "kinetic_energy": "O 83%", "motion": "bends P₂O₇ groups"}, {"frequency_cm-1": 365, "symmetry": "Au", "relative_intensity": 1, "raman_active": false, "kinetic_energy": "O 83%", "motion": "bends P₂O₇ groups"}, {"frequency_cm-1": 369, "symmetry": "Au", "relative_intensity": 3, "raman_active": false, "kinetic_energy": "O 82%", "motion": "bends P₂O₇ groups"}, {"frequency_cm-1": 379, "symmetry": "Ag", "relative_intensity": null, "raman_active": true, "kinetic_energy": "O 85%", "motion": "bends P₂O₇ groups"}, {"frequency_cm-1": 406, "symmetry": "Ag", "relative_intensity": null, "raman_active": true, "kinetic_energy": "O 87%", "motion": "bends P₂O₇ groups"}, {"frequency_cm-1": 413, "symmetry": "Au", "relative_intensity": 5, "raman_active": false, "kinetic_energy": "O 90%", "motion": "bends P₂O₇ groups"}, {"frequency_cm-1": 429, "symmetry": "Ag", "relative_intensity": null, "raman_active": true, "kinetic_energy": "O 95%", "motion": "bends P₂O₇ groups"}, {"frequency_cm-1": 441, "symmetry": "Au", "relative_intensity": 0, "raman_active": false, "kinetic_energy": "O 88%", "motion": "bends P₂O₇ groups"}, {"frequency_cm-1": 490, "symmetry": "Au", "relative_intensity": 8, "raman_active": false, "kinetic_energy": "O 84%", "motion": "bends P₂O₇ groups"}, {"frequency_cm-1": 490, "symmetry": "Ag", "relative_intensity": null, "raman_active": true, "kinetic_energy": "O 90%", "motion": "bends P₂O₇ groups"}, {"frequency_cm-1": 528, "symmetry": "Ag", "relative_intensity": null, "raman_active": true, "kinetic_energy": "O 72%, P 22%", "motion": "bends P₂O₇ groups"}, {"frequency_cm-1": 536, "symmetry": "Au", "relative_intensity": 59, "raman_active": false, "kinetic_energy": "O 64%, P 35%", "motion": "bends P₂O₇ groups"}, {"frequency_cm-1": 544, "symmetry": "Ag", "relative_intensity": null, "raman_active": true, "kinetic_energy": "O 80%, P 19%", "motion": "bends P₂O₇ groups"}, {"frequency_cm-1": 549, "symmetry": "Au", "relative_intensity": 6, "raman_active": false, "kinetic_energy": "O 78%, P 19%", "motion": "bends P₂O₇ groups"}, {"frequency_cm-1": 551, "symmetry": "Au", "relative_intensity": 2, "raman_active": false, "kinetic_energy": "O 73%, P 23%", "motion": "bends P₂O₇ groups"}, {"frequency_cm-1": 562, "symmetry": "Au", "relative_intensity": 10, "raman_active": false, "kinetic_energy": "O 76%, P 23%", "motion": "bends P₂O₇ groups"}, {"frequency_cm-1": 567, "symmetry": "Ag", "relative_intensity": null, "raman_active": true, "kinetic_energy": "O 65%, P 34%", "motion": "bends P₂O₇ groups"}, {"frequency_cm-1": 593, "symmetry": "Ag", "relative_intensity": null, "raman_active": true, "kinetic_energy": "O 72%, P 24%", "motion": "bends P₂O₇ groups"}, {"frequency_cm-1": 610, "symmetry": "Au", "relative_intensity": 4, "raman_active": false, "kinetic_energy": "O 79%, P 20%", "motion": "bends P₂O₇ groups"}, {"frequency_cm-1": 618, "symmetry": "Ag", "relative_intensity": null, "raman_active": true, "kinetic_energy": "O 78%, P 20%", "motion": "bends P₂O₇ groups"}, {"frequency_cm-1": 737, "symmetry": "Au", "relative_intensity": 9, "raman_active": false, "kinetic_energy": "P 52%, O 48%", "motion": "stretches P–O symmetrically"}, {"frequency_cm-1": 758, "symmetry": "Ag", "relative_intensity": null, "raman_active": true, "kinetic_energy": "O 53%, P 47%", "motion": "stretches P–O symmetrically"}, {"frequency_cm-1": 946, "symmetry": "Au", "relative_intensity": 60, "raman_active": false, "kinetic_energy": "O 83%, P 17%", "motion": "stretches P–O"}, {"frequency_cm-1": 947, "symmetry": "Ag", "relative_intensity": null, "raman_active": true, "kinetic_energy": "O 84%, P 16%", "motion": "stretches P–O"}, {"frequency_cm-1": 1010, "symmetry": "Au", "relative_intensity": 38, "raman_active": false, "kinetic_energy": "O 80%, P 20%", "motion": "stretches P–O"}, {"frequency_cm-1": 1034, "symmetry": "Ag", "relative_intensity": null, "raman_active": true, "kinetic_energy": "O 92%", "motion": "stretches P–O antisymmetrically"}, {"frequency_cm-1": 1048, "symmetry": "Au", "relative_intensity": 33, "raman_active": false, "kinetic_energy": "O 88%", "motion": "stretches P–O antisymmetrically"}, {"frequency_cm-1": 1049, "symmetry": "Ag", "relative_intensity": null, "raman_active": true, "kinetic_energy": "O 72%, P 28%", "motion": "stretches P–O"}, {"frequency_cm-1": 1071, "symmetry": "Au", "relative_intensity": 73, "raman_active": false, "kinetic_energy": "O 61%, P 38%", "motion": "stretches P–O antisymmetrically"}, {"frequency_cm-1": 1079, "symmetry": "Ag", "relative_intensity": null, "raman_active": true, "kinetic_energy": "O 59%, P 41%", "motion": "stretches P–O antisymmetrically"}, {"frequency_cm-1": 1100, "symmetry": "Ag", "relative_intensity": null, "raman_active": true, "kinetic_energy": "O 59%, P 41%", "motion": "stretches P–O antisymmetrically"}, {"frequency_cm-1": 1115, "symmetry": "Au", "relative_intensity": 41, "raman_active": false, "kinetic_energy": "O 57%, P 43%", "motion": "stretches P–O antisymmetrically"}, {"frequency_cm-1": 1148, "symmetry": "Au", "relative_intensity": 100, "raman_active": false, "kinetic_energy": "O 58%, P 42%", "motion": "stretches P–O antisymmetrically"}, {"frequency_cm-1": 1155, "symmetry": "Ag", "relative_intensity": null, "raman_active": true, "kinetic_energy": "O 58%, P 42%", "motion": "stretches P–O antisymmetrically"}, {"frequency_cm-1": 1175, "symmetry": "Au", "relative_intensity": 13, "raman_active": false, "kinetic_energy": "O 58%, P 42%", "motion": "stretches P–O antisymmetrically"}, {"frequency_cm-1": 1184, "symmetry": "Ag", "relative_intensity": null, "raman_active": true, "kinetic_energy": "O 59%, P 41%", "motion": "stretches P–O antisymmetrically"}]}, "structure": {"cell": {"a": 6.437, "b": 6.531, "c": 6.622, "alpha": 66.14, "beta": 87.03, "gamma": 82.52}, "sites": [["Ca", "2i", 0.14, 0.2313, 0.3203], ["Mg", "2i", 0.3512, 0.4017, 0.7251], ["P", "2i", 0.142, 0.7307, 0.2493], ["P", "2i", 0.3709, 0.8615, 0.8276], ["O", "2i", 0.029, 0.3949, 0.7828], ["O", "2i", 0.066, 0.8838, 0.3631], ["O", "2i", 0.2195, 0.8947, 0.0169], ["O", "2i", 0.2716, 0.7066, 0.7534], ["O", "2i", 0.3283, 0.5542, 0.3646], ["O", "2i", 0.3743, 0.1023, 0.6575], ["O", "2i", 0.4158, 0.244, 0.063]], "relaxed_in": "r²SCAN", "starting_structure": "a guess, made by putting other elements into another crystal's structure, and relaxing or resizing it with learned potentials"}, "ground_state": {"method": "r²SCAN", "program": "dft", "energy_above_hull_meV_per_atom": 0, "magnetic_order": "none"}, "notes_on_the_results": {"notes": ["The Born charges, as means over directions and each element's atoms, are 2.49 for Ca, 2.26 for Mg, 3.43 for P and −1.66 for O. A line's dipole needn't follow from the mean Born charges, since their principal values run from −3.20 to −0.96 for O."]}, "run_times": {"this_property": ["r²SCAN DFPT Γ-point phonons, permittivity and Born charges with their ground state (22 atoms, 48 k-points, further k-points of its own for the field's response): 58 s on 16 vCPUs (AMD EPYC)."]}}